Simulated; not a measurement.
{"material": "Fm-3m CaO(100) on P6₃/mmc Na₃As(0001)", "family": "junctions of semiconductors and insulators", "design": {"substrate": "Na3As", "film": "CaO", "fit": 1}, "method": "One abrupt interface between two stoichiometric slabs in vacuum, at 0 K, with the film strained to the substrate. Indices are on the axes of each space group's standard setting. Each crystal was relaxed beforehand in r²SCAN+rVV10 in VASP. The learned potential PET-MAD ranked its faces and endings, and with D3 chose the arrangement, and but for magnetic metals and some other magnets set the film's thinning and inner displacements and each slab's far face, which DFT holds as they are. r²SCAN+rVV10 in our DFT code (PAW, 480 eV, dipole correction) relaxed up to 6 Å on each side of the interface, and the same atoms of each slab alone, for up to three pairs of endings. The values are those of the pair with the highest work of separation less the cost of its two cuts, which is the potential's less what the bare slabs gain in DFT. Band edges are those of the unstrained bulk crystals in HSE06, plus any spin–orbit shift from r²SCAN in VASP, lined up by the atoms' potentials in each slab's middle, and followed to the interface along any field there.", "check_against_measurements": {"summary": "The valence offsets were compared with published measurements on 103 pairs, whatever face was measured, and the conduction offsets on 40, many of them derived from measured gaps. They were 0.91 and 0.93 eV off (root mean square). Half of the valence offsets were within 0.38 eV, but 19 missed by over 1 eV, and the worst by 3.9 eV. Sorted afterwards, those with a face that is said to be made neutral by a partly filled plane, or with a warning of a field, did no better than predicting no change, and those with a gap of over 6 eV were about 1.2 eV off. The work and the dipole are unchecked. About a fifth of the library was added after this comparison: most of its magnets, ordered alloys and semimetals, every crystal of over 24 atoms, and those with Pr, Nd or a noble gas.", "properties": {"valence offset": {"bar": "missed, with a mean error in a change of 0.92 eV, against a bar of 0.35 and 1.76 for predicting no change", "least_change_taken_as_resolved": "0.95 eV"}, "conduction offset": {"bar": "missed, with a mean error in a change of 0.70 eV, against a bar of 0.35 and 1.42 for predicting no change", "least_change_taken_as_resolved": "0.95 eV"}}}, "known_limit": "Our DFT code often warns that a k-mesh, which is shifted off Γ, lacks the crystal's symmetry. For 107 bulk crystals with that warning, the HSE06 gaps were within 0.1 eV of VASP's. Its effect on the slabs is untested.", "warnings": ["Nothing tests how far the two crystals would react in time, or whether this interface could be grown. Other faces, endings or oxygen contents can give very different values."], "caution": "Some of these results are doubtful; see the notes after them.", "substrate": {"formula": "Na3As", "space_group": "P6_3/mmc", "lattice_lengths_A": [5.011, 5.011, 8.929], "face": "(0001)", "cells_in_the_ending": 1, "outer_planes_before_relaxing": "Na, NaAs at 1.5 Å", "on_the_relaxed_bare_face": "each element's outermost atom lies at a depth of 0.0 Å for Na and 1.4 Å for As", "hse06_gap_eV": 0.72, "r2scan_rvv10_gap_without_spin_orbit_coupling_eV": 0.69, "spin_orbit_coupling_included": true, "bare_ionisation_energy_eV": 2.91, "bare_electron_affinity_eV": 2.2}, "film": {"formula": "CaO", "space_group": "Fm-3m", "lattice_lengths_A": [4.793, 4.793, 4.793], "face": "(100)", "cells_in_the_ending": 1, "outer_planes_before_relaxing": "CaO, CaO at 2.4 Å", "on_the_relaxed_bare_face": "each element's outermost atom lies at a depth of 0.0 Å for Ca and 0.0 Å for O", "note": "The lattice lengths are the unstrained crystal's, and the bare levels the strained film's.", "hse06_gap_eV": 5.31, "r2scan_rvv10_gap_without_spin_orbit_coupling_eV": 4.16, "spin_orbit_coupling_included": false, "bare_ionisation_energy_eV": 5.4, "bare_electron_affinity_eV": 0.08}, "fit": "9 cells of CaO(100) on 5 of Na₃As(0001), with [001] along [11-20], in 108.7 Å² and 244 atoms; the film is strained by +4.5% and +0.6% in the plane and −0.9% along its normal", "values": {"valence_offset_eV": -2.45, "conduction_offset_eV": 2.15, "work_of_separation_J_per_m2": 0.5, "shortest_distance_across_A": 2.23, "interface_dipole_eV": 0.04, "alignment": "straddling (type I), with the lower conduction edge in Na₃As and the higher valence edge in Na₃As"}, "standard_errors": {}, "definitions": {"valence_offset_eV": "The film's valence edge less the substrate's.", "conduction_offset_eV": "The film's conduction edge less the substrate's.", "work_of_separation_J_per_m2": "The energy to part the interface into two relaxed slabs, with the film still strained.", "shortest_distance_across_A": "The shortest distance between an atom of the substrate and one of the film.", "interface_dipole_eV": "How far joining raises the film's levels against the substrate's, from where a common vacuum level puts them."}, "search": ["the learned potential PET-MAD, with D3's dispersion, relaxed 32 placings, and has a work of separation of 0.63 J/m² for this one", "Na₃As ends, before relaxing and in one cell of its face, in Na, NaAs at 1.5 Å", "CaO ends, before relaxing and in one cell of its face, in CaO, CaO at 2.4 Å"], "other_endings": [], "bonding": "shortest distance across 2.23 Å (O–Na, the film's atom first); contacts within 1.17 times their covalent radii and 0.7 Å of both atoms' shortest: O–Na 5.5 per nm² at 2.23–2.61 Å, Ca–Na 1.8 per nm² at 2.95–3.20 Å", "structure": {"cell_A": [[5.011, 0.0, 0.0], [-2.505, 21.697, 0.0], [0.0, 0.0, 53.76]], "symbols": "Na Na As Na Na Na As Na Na Na As Na Na Na As Na Na Na As Na Na Na As Na Na Na As Na Na Na As Na Na Na As Na Na Na As Na Na Na As Na Na Na As Na Na Na As Na Na Na As Na Na Na As Na Na Na As Na Na Na As Na Na Na As Na Na Na As Na Na Na As Na Na Na As Na Na Na As Na Na Na As Na Na Na As Na Na Na As Na Ca O Ca O Ca O Ca O Ca O Ca O Ca O Ca O Ca O Ca O Ca O Ca O Ca O Ca O Ca O Ca O Ca O Ca O Ca O Ca O Ca O Ca O Ca O Ca O Ca O Ca O Ca O Ca O Ca O Ca O Ca O Ca O Ca O Ca O Ca O Ca O Ca O Ca O Ca O Ca O Ca O Ca O Ca O Ca O Ca O Ca O Ca O Ca O Ca O Ca O Ca O Ca O Ca O Ca O Ca O Ca O Ca O Ca O Ca O Ca O Ca O Ca O Ca O Ca O Ca O Ca O Ca O Ca O Ca O Ca O Ca O Ca O", "substrate_atoms": 100, "positions_from_the_learned_potential_A": [[0.0, 2.89, 7.19], [-2.5, 21.7, 8.7], [2.51, 1.44, 8.62], [-0.01, 2.89, 10.18], [2.49, 1.44, 11.6], [0.0, 0.0, 13.12], [-0.0, 2.89, 13.12], [2.51, 1.45, 14.63], [-0.0, 2.89, 16.08], [0.0, 0.0, 17.58], [2.51, 1.45, 17.58], [-0.0, 2.89, 19.09], [2.51, 1.45, 20.54], [0.0, 0.0, 22.05], [-0.0, 2.89, 22.05], [2.51, 1.55, 23.52], [0.0, 2.3, 25.1], [0.01, 0.09, 27.46], [2.51, 1.7, 26.62], [0.01, 3.88, 27.76], [2.51, 7.23, 7.19], [2.51, 4.34, 8.7], [0.0, 5.78, 8.62], [2.5, 7.23, 10.18], [-0.01, 5.78, 11.6], [2.51, 4.34, 13.12], [2.51, 7.23, 13.12], [-0.0, 5.79, 14.63], [2.51, 7.23, 16.08], [2.51, 4.34, 17.58], [-0.0, 5.79, 17.58], [2.51, 7.23, 19.09], [-0.0, 5.79, 20.54], [2.51, 4.34, 22.05], [2.51, 7.23, 22.05], [0.0, 5.64, 23.55], [2.51, 7.37, 24.9], [2.51, 4.5, 25.91], [0.0, 6.27, 26.4], [2.51, 7.21, 27.71], [0.0, 11.57, 7.19], [0.0, 8.68, 8.7], [2.51, 10.12, 8.62], [-0.01, 11.57, 10.18], [2.49, 10.12, 11.6], [-0.0, 8.68, 13.12], [-0.0, 11.57, 13.12], [2.51, 10.13, 14.63], [-0.0, 11.57, 16.08], [-0.0, 8.68, 17.58], [2.51, 10.13, 17.58], [-0.0, 11.57, 19.09], [2.51, 10.13, 20.54], [-0.0, 8.68, 22.05], [-0.0, 11.57, 22.05], [2.51, 10.46, 23.56], [0.0, 11.93, 25.47], [0.0, 8.88, 25.14], [2.51, 10.03, 26.42], [0.01, 9.46, 27.77], [2.51, 15.91, 7.19], [2.51, 13.02, 8.7], [0.0, 14.46, 8.62], [2.5, 15.91, 10.18], [-0.01, 14.46, 11.6], [2.51, 13.02, 13.12], [2.51, 15.91, 13.12], [-0.0, 14.46, 14.63], [2.51, 15.91, 16.08], [2.51, 13.02, 17.58], [-0.0, 14.46, 17.58], [2.51, 15.91, 19.09], [-0.0, 14.46, 20.54], [2.51, 13.02, 22.05], [2.51, 15.91, 22.05], [0.0, 14.42, 23.53], [2.51, 15.27, 25.05], [2.51, 12.7, 27.43], [0.01, 14.62, 26.63], [2.52, 16.4, 27.72], [0.0, 20.25, 7.19], [0.0, 17.36, 8.7], [2.51, 18.8, 8.62], [-0.01, 20.25, 10.18], [2.49, 18.8, 11.6], [-0.0, 17.36, 13.12], [-0.0, 20.25, 13.12], [2.51, 18.8, 14.63], [-0.0, 20.25, 16.08], [-0.0, 17.36, 17.58], [2.51, 18.8, 17.58], [-0.0, 20.25, 19.09], [2.51, 18.8, 20.54], [-0.0, 17.36, 22.05], [-0.0, 20.25, 22.05], [2.51, 18.87, 23.58], [0.01, 20.66, 25.14], [0.01, 17.36, 25.63], [2.51, 18.99, 26.44], [0.01, 19.29, 27.79], [2.51, 2.25, 46.57], [0.0, 2.25, 46.55], [0.01, 2.26, 44.24], [2.5, 2.26, 44.24], [2.51, 2.26, 41.88], [0.0, 2.26, 41.88], [0.0, 2.26, 39.5], [2.51, 2.26, 39.5], [2.51, 2.26, 37.13], [0.0, 2.26, 37.13], [0.0, 2.26, 34.75], [2.51, 2.26, 34.75], [2.51, 2.24, 32.46], [0.0, 2.24, 32.43], [0.0, 2.2, 30.17], [2.5, 2.27, 30.24], [2.51, 7.08, 46.57], [0.0, 7.08, 46.55], [0.01, 7.08, 44.24], [2.5, 7.08, 44.24], [2.51, 7.08, 41.88], [0.0, 7.08, 41.88], [0.0, 7.08, 39.5], [2.51, 7.08, 39.5], [2.51, 7.08, 37.13], [0.0, 7.08, 37.13], [0.0, 7.08, 34.75], [2.51, 7.08, 34.75], [2.51, 7.09, 32.35], [-0.0, 7.06, 32.33], [0.0, 6.99, 29.98], [2.51, 7.06, 29.99], [0.0, 4.67, 46.57], [2.51, 4.66, 46.55], [2.51, 4.67, 44.24], [-0.0, 4.67, 44.24], [0.0, 4.67, 41.88], [2.51, 4.67, 41.88], [2.51, 4.67, 39.5], [0.0, 4.67, 39.5], [0.0, 4.67, 37.13], [2.51, 4.67, 37.13], [2.51, 4.67, 34.75], [0.0, 4.67, 34.75], [0.0, 4.67, 32.4], [2.5, 4.69, 32.38], [2.51, 4.57, 30.09], [-0.0, 4.56, 30.04], [2.51, 11.9, 46.57], [0.0, 11.9, 46.55], [0.01, 11.9, 44.24], [2.5, 11.9, 44.24], [2.51, 11.9, 41.88], [0.0, 11.9, 41.88], [0.0, 11.9, 39.5], [2.51, 11.9, 39.5], [2.51, 11.9, 37.13], [0.0, 11.9, 37.13], [0.0, 11.9, 34.75], [2.51, 11.9, 34.75], [2.51, 11.9, 32.39], [0.0, 11.88, 32.37], [0.0, 12.02, 30.03], [2.5, 11.99, 30.02], [0.0, 9.49, 46.57], [2.51, 9.49, 46.55], [2.51, 9.49, 44.24], [-0.0, 9.49, 44.24], [0.0, 9.49, 41.88], [2.51, 9.49, 41.88], [2.51, 9.49, 39.5], [0.0, 9.49, 39.5], [0.0, 9.49, 37.13], [2.51, 9.49, 37.13], [2.51, 9.49, 34.75], [0.0, 9.49, 34.75], [0.0, 9.49, 32.34], [2.5, 9.5, 32.33], [2.51, 9.58, 29.97], [-0.0, 9.5, 30.0], [2.51, 16.72, 46.57], [0.0, 16.72, 46.55], [0.01, 16.72, 44.24], [2.5, 16.72, 44.24], [2.51, 16.72, 41.88], [0.0, 16.72, 41.88], [0.0, 16.72, 39.5], [2.51, 16.72, 39.5], [2.51, 16.72, 37.13], [0.0, 16.72, 37.13], [0.0, 16.72, 34.75], [2.51, 16.72, 34.75], [2.51, 16.75, 32.39], [0.0, 16.74, 32.37], [0.0, 16.62, 30.04], [2.51, 16.68, 30.03], [0.0, 14.31, 46.57], [2.51, 14.31, 46.55], [2.51, 14.31, 44.24], [-0.0, 14.31, 44.24], [0.0, 14.31, 41.88], [2.51, 14.31, 41.88], [2.51, 14.31, 39.5], [0.0, 14.31, 39.5], [0.0, 14.31, 37.13], [2.51, 14.31, 37.13], [2.51, 14.31, 34.75], [0.0, 14.31, 34.75], [0.0, 14.32, 32.46], [2.5, 14.32, 32.42], [2.51, 14.32, 30.15], [-0.0, 14.31, 30.24], [2.51, 21.54, 46.57], [0.0, 21.54, 46.55], [0.01, 21.54, 44.24], [2.5, 21.54, 44.24], [2.51, 21.54, 41.88], [0.0, 21.54, 41.88], [0.0, 21.54, 39.5], [2.51, 21.54, 39.5], [2.51, 21.54, 37.13], [0.0, 21.54, 37.13], [0.0, 21.54, 34.75], [2.51, 21.54, 34.75], [2.51, 21.5, 32.39], [-0.0, 21.53, 32.36], [0.01, 21.66, 30.02], [2.5, 21.56, 30.0], [0.0, 19.13, 46.57], [2.51, 19.13, 46.55], [2.51, 19.13, 44.24], [-0.0, 19.13, 44.24], [0.0, 19.13, 41.88], [2.51, 19.13, 41.88], [2.51, 19.13, 39.5], [0.0, 19.13, 39.5], [0.0, 19.13, 37.13], [2.51, 19.13, 37.13], [2.51, 19.13, 34.75], [0.0, 19.13, 34.75], [0.0, 19.13, 32.34], [2.5, 19.13, 32.34], [2.51, 19.13, 29.95], [0.0, 19.14, 30.01]], "relaxed_positions_A": [[0.0, 2.89, 7.19], [-2.5, 21.7, 8.7], [2.51, 1.44, 8.62], [-0.01, 2.89, 10.18], [2.49, 1.44, 11.6], [0.0, 0.0, 13.12], [0.0, 2.89, 13.12], [2.51, 1.45, 14.63], [0.0, 2.89, 16.08], [0.0, 0.0, 17.58], [2.51, 1.45, 17.58], [0.0, 2.89, 19.09], [2.51, 1.45, 20.54], [0.0, 0.0, 22.05], [0.0, 2.89, 22.05], [2.51, 1.55, 23.51], [0.0, 2.32, 25.1], [0.0, 0.09, 27.44], [2.51, 1.69, 26.65], [0.0, 3.87, 27.76], [2.51, 7.23, 7.19], [2.51, 4.34, 8.7], [0.0, 5.78, 8.62], [2.5, 7.23, 10.18], [-0.01, 5.78, 11.6], [2.51, 4.34, 13.12], [2.51, 7.23, 13.12], [0.0, 5.79, 14.63], [2.51, 7.23, 16.08], [2.51, 4.34, 17.58], [0.0, 5.79, 17.58], [2.51, 7.23, 19.09], [0.0, 5.79, 20.54], [2.51, 4.34, 22.05], [2.51, 7.23, 22.05], [0.0, 5.65, 23.55], [2.51, 7.36, 24.9], [2.51, 4.49, 25.93], [0.0, 6.27, 26.39], [2.51, 7.21, 27.7], [0.0, 11.57, 7.19], [0.0, 8.68, 8.7], [2.51, 10.12, 8.62], [-0.01, 11.57, 10.18], [2.49, 10.12, 11.6], [0.0, 8.68, 13.12], [0.0, 11.57, 13.12], [2.51, 10.13, 14.63], [0.0, 11.57, 16.08], [0.0, 8.68, 17.58], [2.51, 10.13, 17.58], [0.0, 11.57, 19.09], [2.51, 10.13, 20.54], [0.0, 8.68, 22.05], [0.0, 11.57, 22.05], [2.51, 10.44, 23.56], [0.0, 11.93, 25.45], [0.0, 8.9, 25.14], [2.51, 10.03, 26.41], [0.0, 9.47, 27.77], [2.51, 15.91, 7.19], [2.51, 13.02, 8.7], [0.0, 14.46, 8.62], [2.5, 15.91, 10.18], [-0.01, 14.46, 11.6], [2.51, 13.02, 13.12], [2.51, 15.91, 13.12], [0.0, 14.46, 14.63], [2.51, 15.91, 16.08], [2.51, 13.02, 17.58], [0.0, 14.46, 17.58], [2.51, 15.91, 19.09], [0.0, 14.46, 20.54], [2.51, 13.02, 22.05], [2.51, 15.91, 22.05], [0.0, 14.44, 23.51], [2.51, 15.29, 25.05], [2.51, 12.72, 27.39], [0.0, 14.63, 26.65], [2.51, 16.39, 27.72], [0.0, 20.25, 7.19], [0.0, 17.36, 8.7], [2.51, 18.8, 8.62], [-0.01, 20.25, 10.18], [2.49, 18.8, 11.6], [0.0, 17.36, 13.12], [0.0, 20.25, 13.12], [2.51, 18.8, 14.63], [0.0, 20.25, 16.08], [0.0, 17.36, 17.58], [2.51, 18.8, 17.58], [0.0, 20.25, 19.09], [2.51, 18.8, 20.54], [0.0, 17.36, 22.05], [0.0, 20.25, 22.05], [2.51, 18.87, 23.6], [0.0, 20.66, 25.15], [0.0, 17.36, 25.65], [2.51, 18.98, 26.47], [0.0, 19.3, 27.81], [2.51, 2.25, 46.59], [0.0, 2.25, 46.57], [0.01, 2.25, 44.26], [2.5, 2.25, 44.25], [2.51, 2.25, 41.89], [0.0, 2.25, 41.89], [0.0, 2.25, 39.52], [2.51, 2.25, 39.52], [2.51, 2.25, 37.14], [0.0, 2.25, 37.14], [0.0, 2.25, 34.77], [2.51, 2.25, 34.77], [2.51, 2.24, 32.48], [0.0, 2.23, 32.45], [0.0, 2.19, 30.18], [2.51, 2.26, 30.27], [2.51, 7.07, 46.59], [0.0, 7.07, 46.57], [0.01, 7.07, 44.26], [2.5, 7.07, 44.25], [2.51, 7.07, 41.89], [0.0, 7.07, 41.89], [0.0, 7.07, 39.52], [2.51, 7.07, 39.52], [2.51, 7.07, 37.14], [0.0, 7.07, 37.14], [0.0, 7.07, 34.77], [2.51, 7.07, 34.77], [2.51, 7.09, 32.36], [0.0, 7.06, 32.35], [0.0, 6.99, 30.0], [2.51, 7.05, 30.01], [0.0, 4.66, 46.59], [2.51, 4.66, 46.57], [2.51, 4.66, 44.26], [-0.0, 4.66, 44.25], [0.0, 4.66, 41.89], [2.51, 4.66, 41.89], [2.51, 4.66, 39.52], [0.0, 4.66, 39.52], [0.0, 4.66, 37.14], [2.51, 4.66, 37.14], [2.51, 4.66, 34.77], [0.0, 4.66, 34.77], [0.0, 4.66, 32.41], [2.51, 4.68, 32.41], [2.51, 4.56, 30.1], [0.0, 4.55, 30.07], [2.51, 11.89, 46.59], [0.0, 11.89, 46.57], [0.01, 11.89, 44.26], [2.5, 11.89, 44.25], [2.51, 11.89, 41.89], [0.0, 11.89, 41.89], [0.0, 11.89, 39.52], [2.51, 11.89, 39.52], [2.51, 11.89, 37.14], [0.0, 11.89, 37.14], [0.0, 11.89, 34.77], [2.51, 11.89, 34.77], [2.51, 11.9, 32.41], [0.0, 11.88, 32.4], [0.0, 12.02, 30.06], [2.51, 11.98, 30.07], [0.0, 9.48, 46.59], [2.51, 9.48, 46.57], [2.51, 9.48, 44.26], [-0.0, 9.48, 44.25], [0.0, 9.48, 41.89], [2.51, 9.48, 41.89], [2.51, 9.48, 39.52], [0.0, 9.48, 39.52], [0.0, 9.48, 37.14], [2.51, 9.48, 37.14], [2.51, 9.48, 34.77], [0.0, 9.48, 34.77], [0.0, 9.48, 32.36], [2.51, 9.49, 32.36], [2.51, 9.58, 29.99], [0.0, 9.49, 30.02], [2.51, 16.71, 46.59], [0.0, 16.71, 46.57], [0.01, 16.71, 44.26], [2.5, 16.71, 44.25], [2.51, 16.71, 41.89], [0.0, 16.71, 41.89], [0.0, 16.71, 39.52], [2.51, 16.71, 39.52], [2.51, 16.71, 37.14], [0.0, 16.71, 37.14], [0.0, 16.71, 34.77], [2.51, 16.71, 34.77], [2.51, 16.74, 32.4], [0.0, 16.73, 32.4], [0.0, 16.62, 30.05], [2.51, 16.68, 30.05], [0.0, 14.3, 46.59], [2.51, 14.3, 46.57], [2.51, 14.3, 44.26], [-0.0, 14.3, 44.25], [0.0, 14.3, 41.89], [2.51, 14.3, 41.89], [2.51, 14.3, 39.52], [0.0, 14.3, 39.52], [0.0, 14.3, 37.14], [2.51, 14.3, 37.14], [2.51, 14.3, 34.77], [0.0, 14.3, 34.77], [0.0, 14.31, 32.47], [2.51, 14.31, 32.45], [2.51, 14.32, 30.16], [0.0, 14.31, 30.27], [2.51, 21.53, 46.59], [0.0, 21.53, 46.57], [0.01, 21.54, 44.26], [2.5, 21.54, 44.25], [2.51, 21.54, 41.89], [0.0, 21.54, 41.89], [0.0, 21.54, 39.52], [2.51, 21.54, 39.52], [2.51, 21.54, 37.14], [0.0, 21.54, 37.14], [0.0, 21.54, 34.77], [2.51, 21.54, 34.77], [2.51, 21.5, 32.4], [0.0, 21.53, 32.39], [0.0, 21.65, 30.04], [2.51, 21.56, 30.04], [0.0, 19.12, 46.59], [2.51, 19.12, 46.57], [2.51, 19.12, 44.26], [-0.0, 19.12, 44.25], [0.0, 19.13, 41.89], [2.51, 19.13, 41.89], [2.51, 19.13, 39.52], [0.0, 19.13, 39.52], [0.0, 19.13, 37.14], [2.51, 19.13, 37.14], [2.51, 19.13, 34.77], [0.0, 19.13, 34.77], [0.0, 19.13, 32.36], [2.51, 19.12, 32.37], [2.51, 19.12, 29.97], [0.0, 19.14, 30.04]], "largest_force_eV_per_A": 0.059}, "notes_on_the_results": {"warnings": ["The joined cell has rearranged, moving an atom of Na in Na₃As by 2.1 Å, and another search could end elsewhere."]}, "run_times": ["structure search with the learned potential PET-MAD and D3 (244 atoms): 396 s on 16 vCPUs (AMD EPYC).", "r²SCAN+rVV10 potentials and edges of a bulk crystal in our DFT code, 2 runs (2 to 8 atoms): 4 to 5 s each on 16 vCPUs (AMD EPYC).", "HSE06 band edges of a bulk crystal in our DFT code, 2 runs (2 to 8 atoms): 8 to 9 s each on 16 vCPUs (AMD EPYC, Intel Xeon).", "r²SCAN+rVV10 relaxation of a slab in our DFT code, 3 runs (100 to 244 atoms): 94 to 1,116 s each on 16 vCPUs (Intel Xeon).", "r²SCAN+rVV10 single point of a slab in our DFT code, 3 runs (100 to 244 atoms): 76 to 612 s each on 16 vCPUs (Intel Xeon)."]}